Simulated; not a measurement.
{"material": "P-31m SrSb₂O₆(10-12) on Cm AlGa₃N₄(010) [wurtzite (11-20)]", "family": "junctions of semiconductors and insulators", "design": {"substrate": "AlGa3N4", "film": "SrSb2O6", "fit": 1}, "method": "One abrupt interface between two stoichiometric slabs in vacuum, at 0 K, with the film strained to the substrate. Indices are on the axes of each space group's standard setting. Each crystal was relaxed beforehand in r²SCAN+rVV10 in VASP. The learned potential PET-MAD ranked its faces and endings, and with D3 chose the arrangement, and but for magnetic metals and some other magnets set the film's thinning and inner displacements and each slab's far face, which DFT holds as they are. r²SCAN+rVV10 in our DFT code (PAW, 480 eV, dipole correction) relaxed up to 6 Å on each side of the interface, and the same atoms of each slab alone, for up to three pairs of endings. The values are those of the pair with the highest work of separation less the cost of its two cuts, which is the potential's less what the bare slabs gain in DFT. Band edges are those of the unstrained bulk crystals in HSE06, plus any spin–orbit shift from r²SCAN in VASP, lined up by the atoms' potentials in each slab's middle, and followed to the interface along any field there.", "check_against_measurements": {"summary": "The valence offsets were compared with published measurements on 103 pairs, whatever face was measured, and the conduction offsets on 40, many of them derived from measured gaps. They were 0.91 and 0.93 eV off (root mean square). Half of the valence offsets were within 0.38 eV, but 19 missed by over 1 eV, and the worst by 3.9 eV. Sorted afterwards, those with a face that is said to be made neutral by a partly filled plane, or with a warning of a field, did no better than predicting no change, and those with a gap of over 6 eV were about 1.2 eV off. The work and the dipole are unchecked. About a fifth of the library was added after this comparison: most of its magnets, ordered alloys and semimetals, every crystal of over 24 atoms, and those with Pr, Nd or a noble gas.", "properties": {"valence offset": {"bar": "missed, with a mean error in a change of 0.92 eV, against a bar of 0.35 and 1.76 for predicting no change", "least_change_taken_as_resolved": "0.95 eV"}, "conduction offset": {"bar": "missed, with a mean error in a change of 0.70 eV, against a bar of 0.35 and 1.42 for predicting no change", "least_change_taken_as_resolved": "0.95 eV"}}}, "known_limit": "Our DFT code often warns that a k-mesh, which is shifted off Γ, lacks the crystal's symmetry. For 107 bulk crystals with that warning, the HSE06 gaps were within 0.1 eV of VASP's. Its effect on the slabs is untested.", "warnings": ["AlGa₃N₄ is a small ordered cell, which stands for a crystal whose mixed atoms are usually disordered. Its gap and band edges may differ from a random one's by a few tenths of an eV.", "Nothing tests how far the two crystals would react in time, or whether this interface could be grown. Other faces, endings or oxygen contents can give very different values."], "substrate": {"formula": "AlGa3N4", "space_group": "Cm", "lattice_lengths_A": [11.642, 3.161, 5.475], "face": "(010)", "cells_in_the_ending": 1, "outer_planes_before_relaxing": "AlGa₃N₄, AlGa₃N₄ at 1.6 Å", "on_the_relaxed_bare_face": "each element's outermost atom lies at a depth of 0.0 Å for N, 0.2 Å for Ga and 0.3 Å for Al", "hse06_gap_eV": 3.73, "r2scan_rvv10_gap_without_spin_orbit_coupling_eV": 2.87, "spin_orbit_coupling_included": true, "bare_ionisation_energy_eV": 6.68, "bare_electron_affinity_eV": 2.95}, "film": {"formula": "SrSb2O6", "space_group": "P-31m", "lattice_lengths_A": [5.286, 5.286, 5.347], "face": "(10-12)", "cells_in_the_ending": 1, "outer_planes_before_relaxing": "SbO, O at 0.5 Å, SrO₂ at 1.0 Å, SbO at 1.6 Å", "on_the_relaxed_bare_face": "each element's outermost atom lies at a depth of 0.0 Å for O, 0.7 Å for Sb and 1.2 Å for Sr", "note": "The lattice lengths are the unstrained crystal's, and the bare levels the strained film's.", "hse06_gap_eV": 4.86, "r2scan_rvv10_gap_without_spin_orbit_coupling_eV": 3.7, "spin_orbit_coupling_included": true, "bare_ionisation_energy_eV": 8.9, "bare_electron_affinity_eV": 4.05}, "fit": "1 cell of SrSb₂O₆(10-12) on 1 of AlGa₃N₄(010), with [1-210] along [001], in 56.3 Å² and 168 atoms; the film is strained by +3.6% and −3.1% in the plane and +0.0% along its normal", "values": {"valence_offset_eV": -2.84, "conduction_offset_eV": -1.72, "work_of_separation_J_per_m2": 1.82, "shortest_distance_across_A": 1.84, "interface_dipole_eV": -0.62, "alignment": "staggered (type II), with the lower conduction edge in SrSb₂O₆ and the higher valence edge in AlGa₃N₄"}, "standard_errors": {}, "definitions": {"valence_offset_eV": "The film's valence edge less the substrate's.", "conduction_offset_eV": "The film's conduction edge less the substrate's.", "work_of_separation_J_per_m2": "The energy to part the interface into two relaxed slabs, with the film still strained.", "shortest_distance_across_A": "The shortest distance between an atom of the substrate and one of the film.", "interface_dipole_eV": "How far joining raises the film's levels against the substrate's, from where a common vacuum level puts them."}, "search": ["the learned potential PET-MAD, with D3's dispersion, relaxed 32 placings, and has a work of separation of 1.87 J/m² for this one", "AlGa₃N₄ ends, before relaxing and in one cell of its face, in AlGa₃N₄, AlGa₃N₄ at 1.6 Å", "SrSb₂O₆ ends, before relaxing and in one cell of its face, in SbO, O at 0.5 Å, SrO₂ at 1.0 Å, SbO at 1.6 Å", "AlGa₃N₄'s indices are on its ordered cell's axes, and its (010) is the (11-20) face of its parent wurtzite"], "other_endings": [], "bonding": "shortest distance across 1.84 Å (O–Al, the film's atom first); contacts within 1.17 times their covalent radii and 0.7 Å of both atoms' shortest: O–Al 1.8 per nm² at 1.84 Å, O–Ga 3.6 per nm² at 1.96–2.04 Å, Sb–N 1.8 per nm² at 1.99 Å, Sr–N 1.8 per nm² at 2.66 Å", "structure": {"cell_A": [[5.475, 0.0, 0.0], [0.001, 10.274, 0.0], [0.0, 0.0, 50.4]], "symbols": "Ga Ga Ga Al N N N N Ga Ga Ga Al N N N N Ga Ga Ga Al N N N N Ga Ga Ga Al N N N N Ga Ga Ga Al N N N N Ga Ga Ga Al N N N N Ga Ga Ga Al N N N N Ga Ga Ga Al N N N N Ga Ga Ga Al N N N N Ga Ga Ga Al N N N N Ga Ga Ga Al N N N N Ga Ga Ga Al N N N N O Sb O O Sr O O Sb O O Sb O O Sr O O Sb O O Sb O O Sr O O Sb O O Sb O O Sr O O Sb O O Sb O O Sr O O Sb O O Sb O O Sr O O Sb O O Sb O O Sr O O Sb O O Sb O O Sr O O Sb O", "substrate_atoms": 96, "positions_from_the_learned_potential_A": [[2.54, 5.03, 6.89], [1.08, 2.45, 6.91], [2.56, 10.17, 6.9], [1.09, 7.61, 6.93], [2.76, 3.22, 6.75], [0.88, 0.65, 6.64], [2.71, 8.36, 6.7], [0.9, 5.85, 6.69], [5.45, 0.0, 8.21], [3.67, 7.72, 8.22], [5.46, 5.15, 8.21], [3.66, 2.59, 8.24], [0.04, 8.32, 8.28], [3.65, 5.78, 8.25], [5.44, 3.2, 8.26], [3.65, 0.69, 8.25], [2.73, 5.14, 9.86], [0.92, 2.58, 9.87], [2.74, 0.01, 9.87], [0.92, 7.72, 9.87], [2.78, 3.17, 9.85], [0.9, 0.63, 9.83], [2.71, 8.34, 9.85], [0.91, 5.81, 9.84], [5.48, 10.27, 11.43], [3.65, 7.72, 11.43], [0.01, 5.16, 11.43], [3.65, 2.59, 11.43], [0.04, 8.31, 11.43], [3.65, 5.77, 11.43], [5.44, 3.21, 11.43], [3.66, 0.69, 11.43], [2.74, 5.14, 13.01], [0.91, 2.58, 13.01], [2.75, 0.02, 13.01], [0.92, 7.72, 13.01], [2.78, 3.17, 13.01], [0.91, 0.64, 13.01], [2.7, 8.34, 13.01], [0.92, 5.83, 13.01], [5.48, 10.27, 14.59], [3.65, 7.72, 14.59], [0.01, 5.16, 14.59], [3.65, 2.59, 14.59], [0.04, 8.31, 14.59], [3.65, 5.77, 14.59], [5.44, 3.21, 14.59], [3.66, 0.69, 14.59], [2.74, 5.14, 16.17], [0.91, 2.58, 16.17], [2.75, 0.02, 16.17], [0.92, 7.72, 16.17], [2.78, 3.17, 16.17], [0.91, 0.64, 16.17], [2.7, 8.34, 16.17], [0.92, 5.83, 16.17], [5.48, 10.27, 17.75], [3.65, 7.72, 17.75], [0.01, 5.16, 17.75], [3.65, 2.59, 17.75], [0.04, 8.31, 17.75], [3.65, 5.77, 17.75], [5.44, 3.21, 17.75], [3.66, 0.69, 17.75], [2.73, 5.14, 19.34], [0.92, 2.58, 19.34], [2.75, 0.02, 19.32], [0.92, 7.73, 19.32], [2.78, 3.18, 19.32], [0.92, 0.64, 19.33], [2.7, 8.34, 19.32], [0.92, 5.83, 19.32], [0.0, 0.01, 20.93], [3.65, 7.72, 20.91], [5.47, 5.14, 20.87], [3.65, 2.6, 20.91], [0.02, 8.33, 20.85], [3.63, 5.77, 20.93], [5.45, 3.2, 20.91], [3.66, 0.7, 20.89], [2.69, 5.16, 22.55], [0.93, 2.62, 22.56], [2.72, 10.25, 22.41], [0.86, 7.74, 22.46], [2.78, 3.2, 22.5], [0.92, 0.67, 22.53], [2.65, 8.33, 22.46], [0.89, 5.85, 22.45], [0.02, 10.15, 24.06], [3.64, 7.71, 24.05], [5.25, 5.14, 23.79], [3.77, 2.61, 23.99], [5.38, 8.33, 23.87], [3.53, 5.8, 24.18], [5.43, 3.34, 24.03], [3.72, 0.69, 23.94], [0.7, 3.6, 43.66], [0.4, 1.78, 43.03], [4.95, 0.35, 43.76], [3.94, 5.36, 42.87], [0.05, 8.57, 42.53], [1.93, 1.02, 42.31], [1.15, 6.29, 42.3], [0.08, 4.6, 42.02], [4.9, 2.71, 41.6], [3.48, 7.75, 41.41], [2.85, 5.84, 41.29], [1.78, 4.19, 40.99], [1.15, 9.07, 40.44], [2.87, 2.04, 40.33], [4.54, 5.18, 40.37], [3.96, 10.06, 39.92], [2.87, 8.41, 39.61], [2.2, 6.55, 39.51], [0.81, 1.24, 39.02], [0.14, 9.65, 38.84], [4.55, 7.99, 38.58], [3.94, 2.67, 38.16], [0.16, 5.82, 38.08], [1.84, 8.97, 37.99], [1.21, 3.64, 37.57], [0.15, 1.98, 37.29], [4.97, 0.11, 37.12], [3.55, 5.09, 36.72], [2.9, 3.22, 36.55], [1.84, 1.55, 36.27], [1.21, 6.5, 35.85], [2.89, 9.65, 35.77], [4.58, 2.52, 35.68], [3.95, 7.47, 35.26], [2.89, 5.81, 34.98], [2.23, 3.94, 34.81], [0.82, 8.92, 34.41], [0.16, 7.05, 34.24], [4.57, 5.38, 33.96], [3.94, 0.06, 33.54], [0.16, 3.21, 33.46], [1.84, 6.35, 33.38], [1.21, 1.03, 32.96], [0.15, 9.64, 32.67], [4.97, 7.77, 32.51], [3.55, 2.47, 32.1], [2.89, 0.6, 31.93], [1.84, 9.21, 31.65], [1.21, 3.89, 31.23], [2.89, 7.04, 31.15], [4.59, 10.21, 31.06], [3.95, 4.86, 30.63], [2.9, 3.19, 30.36], [2.22, 1.33, 30.18], [0.82, 6.34, 29.85], [0.18, 4.44, 29.64], [4.58, 2.79, 29.3], [4.03, 7.95, 28.99], [0.06, 0.57, 28.84], [1.86, 3.76, 28.75], [1.27, 8.78, 28.3], [0.2, 7.09, 28.12], [5.05, 5.2, 27.92], [3.4, 0.03, 27.35], [2.96, 8.3, 27.33], [1.89, 6.63, 27.17], [0.76, 0.56, 25.71], [3.08, 4.65, 26.61], [4.59, 7.48, 26.56], [2.99, 2.5, 25.64], [2.65, 0.57, 25.62], [2.61, 8.76, 25.43]], "relaxed_positions_A": [[2.54, 5.03, 6.89], [1.08, 2.45, 6.91], [2.56, 10.17, 6.9], [1.09, 7.61, 6.93], [2.76, 3.22, 6.75], [0.88, 0.65, 6.64], [2.71, 8.36, 6.7], [0.9, 5.85, 6.69], [5.45, 0.0, 8.21], [3.67, 7.72, 8.22], [5.46, 5.15, 8.21], [3.66, 2.59, 8.24], [0.04, 8.32, 8.28], [3.65, 5.78, 8.25], [5.44, 3.2, 8.26], [3.65, 0.69, 8.25], [2.73, 5.14, 9.86], [0.92, 2.58, 9.87], [2.74, 0.01, 9.87], [0.92, 7.72, 9.87], [2.78, 3.17, 9.85], [0.9, 0.63, 9.83], [2.71, 8.34, 9.85], [0.91, 5.81, 9.84], [5.48, 10.27, 11.43], [3.65, 7.72, 11.43], [0.01, 5.16, 11.43], [3.65, 2.59, 11.43], [0.04, 8.31, 11.43], [3.65, 5.77, 11.43], [5.44, 3.21, 11.43], [3.66, 0.69, 11.43], [2.74, 5.14, 13.01], [0.91, 2.58, 13.01], [2.75, 0.02, 13.01], [0.92, 7.72, 13.01], [2.78, 3.17, 13.01], [0.91, 0.64, 13.01], [2.7, 8.34, 13.01], [0.92, 5.83, 13.01], [5.48, 10.27, 14.59], [3.65, 7.72, 14.59], [0.01, 5.16, 14.59], [3.65, 2.59, 14.59], [0.04, 8.31, 14.59], [3.65, 5.77, 14.59], [5.44, 3.21, 14.59], [3.66, 0.69, 14.59], [2.74, 5.14, 16.17], [0.91, 2.58, 16.17], [2.75, 0.02, 16.17], [0.92, 7.72, 16.17], [2.78, 3.17, 16.17], [0.91, 0.64, 16.17], [2.7, 8.34, 16.17], [0.92, 5.83, 16.17], [5.48, 10.27, 17.75], [3.65, 7.72, 17.75], [0.01, 5.16, 17.75], [3.65, 2.59, 17.75], [0.04, 8.31, 17.75], [3.65, 5.77, 17.75], [5.44, 3.21, 17.75], [3.66, 0.69, 17.75], [2.74, 5.14, 19.34], [0.91, 2.58, 19.33], [2.75, 0.02, 19.32], [0.91, 7.73, 19.32], [2.78, 3.18, 19.33], [0.91, 0.64, 19.34], [2.7, 8.34, 19.32], [0.92, 5.82, 19.32], [-0.0, 0.0, 20.93], [3.64, 7.71, 20.91], [5.47, 5.14, 20.87], [3.65, 2.6, 20.91], [0.02, 8.32, 20.86], [3.64, 5.76, 20.93], [5.45, 3.19, 20.91], [3.66, 0.69, 20.9], [2.7, 5.15, 22.55], [0.92, 2.61, 22.56], [2.72, 10.24, 22.41], [0.86, 7.74, 22.47], [2.78, 3.19, 22.5], [0.92, 0.66, 22.55], [2.65, 8.33, 22.46], [0.9, 5.84, 22.46], [0.01, 10.13, 24.07], [3.64, 7.7, 24.04], [5.26, 5.14, 23.81], [3.77, 2.6, 23.99], [5.39, 8.31, 23.9], [3.54, 5.79, 24.19], [5.43, 3.32, 24.04], [3.71, 0.68, 23.95], [0.7, 3.61, 43.61], [0.4, 1.79, 42.98], [4.94, 0.36, 43.71], [3.94, 5.37, 42.82], [0.04, 8.58, 42.49], [1.92, 1.03, 42.26], [1.15, 6.3, 42.25], [0.08, 4.61, 41.97], [4.9, 2.72, 41.55], [3.47, 7.76, 41.36], [2.85, 5.85, 41.24], [1.78, 4.2, 40.94], [1.15, 9.08, 40.39], [2.86, 2.05, 40.28], [4.54, 5.19, 40.32], [3.95, 10.07, 39.87], [2.87, 8.42, 39.57], [2.2, 6.56, 39.46], [0.8, 1.25, 38.97], [0.14, 9.66, 38.79], [4.54, 8.0, 38.53], [3.94, 2.68, 38.11], [0.15, 5.83, 38.03], [1.84, 8.98, 37.94], [1.21, 3.65, 37.52], [0.15, 1.99, 37.24], [4.97, 0.12, 37.07], [3.55, 5.1, 36.67], [2.89, 3.23, 36.5], [1.83, 1.56, 36.22], [1.2, 6.51, 35.8], [2.89, 9.66, 35.72], [4.58, 2.53, 35.64], [3.95, 7.48, 35.22], [2.89, 5.82, 34.93], [2.23, 3.95, 34.77], [0.81, 8.93, 34.36], [0.15, 7.06, 34.19], [4.57, 5.39, 33.91], [3.94, 0.07, 33.49], [0.15, 3.22, 33.41], [1.84, 6.36, 33.33], [1.21, 1.04, 32.91], [0.15, 9.65, 32.62], [4.97, 7.78, 32.46], [3.55, 2.48, 32.05], [2.89, 0.61, 31.88], [1.83, 9.22, 31.6], [1.2, 3.9, 31.18], [2.89, 7.05, 31.1], [4.59, 10.22, 31.02], [3.94, 4.86, 30.6], [2.89, 3.2, 30.31], [2.22, 1.34, 30.14], [0.79, 6.34, 29.85], [0.16, 4.45, 29.6], [4.57, 2.8, 29.26], [4.03, 7.97, 28.99], [0.07, 0.6, 28.72], [1.84, 3.76, 28.71], [1.28, 8.78, 28.33], [0.2, 7.11, 28.13], [5.03, 5.23, 27.91], [3.38, 0.04, 27.36], [2.96, 8.31, 27.34], [1.9, 6.64, 27.2], [0.74, 0.55, 25.75], [3.06, 4.67, 26.55], [4.6, 7.52, 26.57], [2.96, 2.49, 25.63], [2.64, 0.56, 25.62], [2.61, 8.77, 25.44]], "largest_force_eV_per_A": 0.051}, "run_times": ["structure search with the learned potential PET-MAD and D3 (168 atoms): 424 s on 16 vCPUs (AMD EPYC).", "r²SCAN+rVV10 potentials and edges of a bulk crystal in our DFT code, 2 runs (8 to 9 atoms): 5 to 8 s each on 16 vCPUs (AMD EPYC, Intel Xeon).", "HSE06 band edges of a bulk crystal in our DFT code, 2 runs (8 to 9 atoms): 9 to 14 s each on 16 vCPUs (AMD EPYC, Intel Xeon).", "r²SCAN+rVV10 relaxation of a slab in our DFT code, 3 runs (72 to 168 atoms): 41 to 433 s each on 16 vCPUs (AMD EPYC).", "r²SCAN+rVV10 single point of a slab in our DFT code, 3 runs (72 to 168 atoms): 25 to 120 s each on 16 vCPUs (AMD EPYC, Intel Xeon)."]}